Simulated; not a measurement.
{"property": "ideal shear strength", "host": "InP", "host_structure": "zinc-blende", "load": "shear on (1 1 1) along [1 1 -2]", "guest": "Ge on 1 of 8 In sites", "cell": "In7GeP8", "series": ["The ideal strength of zinc-blende InP in shear on (1 1 1) along [1 1 -2], with a guest on 1 of 8 In sites", "The ideal strength of zinc-blende InP in shear on (1 1 1) along [1 1 -2], by its share of Ge on In sites"], "definition": "The crystal's (1 1 1) planes, whose normal is z, are sheared evenly towards [1 1 -2], which is x, with its atoms and the other five stresses relaxed. The guests form an ordered, neutral superlattice, whether or not so much would dissolve. Its planes of guests can set the peak, so a random solution's strength may be quite different. The ideal strength is the first peak of the true stress against the engineering strain, along a path that keeps the cell's periodicity and the symmetry that the load leaves. It is an upper bound for a crystal with no defects, and real ones usually fail far below it.", "method": "r²SCAN, PBEsol and RPBE each relaxed the crystal and followed its own path, in VASP 6.6.1 (a patched build), in a cell of 16 atoms with 216 k-points and Gaussian smearing of 0.1 eV. All values are from plane waves to 600 eV and the PAW datasets In_d_GW, Ge_d_GW and P_h. Stresses were corrected for the basis's Pulay stress. An optimiser of ours relaxed whatever the load's symmetry leaves free, until what was left should change the stress by about 1% or 0.02 GPa, though a point, even the peak, can be some 6% high where the crystal is about to give way. The highest point was then nudged, within that symmetry, and relaxed again more tightly. A fall of under 2% or 0.1 GPa isn't counted as a peak. The peak is the highest calculated point, so its strain can be off by half a step, and its stress can be about 2% low. HSE06 is a single point at r²SCAN's peak, on 8 k-points. Its stress is the slope of its energy along that path, with r²SCAN's change to the finer mesh added, so it only estimates its own peak. The runs had no spin, and at the highest stress a start from parallel moments found no lower state. With no load, the cell was also relaxed from a shake, which found nothing over 0.015 eV lower. It was then relaxed with each unlike bond of the guest pulled open by 1 Å, which found nothing over 0.01 eV lower. The pure host's path, on its own usual k-mesh, was tested near its highest stress, and further back if it was unstable there. The test took the phonons by finite displacements (Phonopy), at the 16 wavevectors of a supercell of 32 atoms with 48 k-points, and long waves in every direction from the elastic constants under that stress. It misses instabilities at other wavevectors, and any that has healed by that strain. Wavevectors are in the conventional cell's reciprocal vectors. Gaps are those on the k-mesh. There is no spin–orbit coupling, zero-point motion or temperature.", "known_errors": "Values of this sort haven't been checked against measurements. In a sample of cases, a finer k-mesh with less smearing moved most peaks by under 1%, but several metals' by up to 7%. Where a curve pauses, the mesh can also decide whether that pause counts as the first peak, and so change the value severalfold. Single points in a second code, our DFT code, on the same structures gave most peak stresses within 2%, and all over 1 GPa within 6%. Where PBEsol's peak was estimated in the same way as HSE06's, as a test, it missed that functional's own by 1% at the median, but by over 10% in a few cases. With free carriers the first slope is less certain than the peak. On the finer mesh with less smearing it rose by 6% with B in Si, though it didn't move with Si in AlN.", "peak_stress_GPa": {"r2SCAN": 3.89, "PBEsol": 3.1, "RPBE": 3.67, "HSE06": 4.16}, "agreement": "The methods span 1.06 GPa, or 29% of their mean size.", "strain_at_the_peak_percent": {"r2SCAN": 38.5, "PBEsol": 31.5, "RPBE": 35.0}, "how_the_path_ends": {"r2SCAN, PBEsol and RPBE": "The stress passes through a smooth peak."}, "earlier_instability": "Whether a distortion that the path forbids sets in earlier wasn't tested. In r²SCAN, in the pure host, no tested phonon or long wave is clearly unstable at a strain of 31.5%, where the stress is 96% of its highest.", "pure_host_peak_stress_on_the_same_k_points_GPa": {"r2SCAN": 4.76, "PBEsol": 3.98, "RPBE": 4.41}, "change_from_the_pure_host_percent": {"r2SCAN": -18.3, "PBEsol": -22.1, "RPBE": -16.7}, "agreement_on_the_change": "The methods agree on the sign. They span 5.4 percentage points, or 28% of their mean size.", "unstrained_crystal": {"space_group": "F-43m (216)", "conventional_cell_to_which_the_indices_refer_as_a_mean_over_the_supercell": {"r2SCAN": {"a_ang": 5.882}, "PBEsol": {"a_ang": 5.854}, "RPBE": {"a_ang": 5.995}}, "volume_that_the_guest_adds_good_to_about_1_r2SCAN_ang3": -5.1, "structure_r2SCAN": {"cell_ang": [[-2.401, 4.159, 6.792], [-2.401, -4.159, 6.792], [4.802, 0.0, 6.792]], "atoms_ang": ["P 0.000 0.000 2.466", "In 2.398 0.000 3.398", "P 2.478 0.000 5.970", "In -1.199 -2.077 3.398", "P -1.239 -2.146 5.970", "In 1.199 -2.077 6.790", "P 1.200 -2.079 9.339", "In -1.199 2.077 3.398", "P -1.239 2.146 5.970", "In 1.199 2.077 6.790", "P 1.200 2.079 9.339", "In -2.398 0.000 6.790", "P -2.400 0.000 9.339", "In 0.000 0.000 10.188", "P 0.000 0.000 12.733", "Ge 0.000 0.000 0.000"]}}, "path_r2SCAN": {"columns": ["strain_percent", "stress_GPa", "energy_meV_per_atom", "volume_change_percent", "strain_along_z_percent", "the_In–P_bond_that_stretches_most_ang", "gap_eV"], "rows": ["0.0 | 0.0 | 0.0 | 0.0 | 0.0 | 2.573 | 0.0", "1.4 | 0.3 | 0.3 | 0.0 | 0.0 | 2.574 | 0.0", "3.5 | 0.72 | 2.1 | -0.1 | 0.0 | 2.575 | 0.0", "7.0 | 1.31 | 7.8 | -0.2 | 0.1 | 2.574 | 0.0", "10.5 | 1.75 | 16.4 | -0.6 | 0.3 | 2.567 | 0.0", "14.0 | 2.15 | 27.4 | -1.1 | 0.4 | 2.565 | 0.0", "17.5 | 2.53 | 40.6 | -1.7 | 0.3 | 2.569 | 0.0", "21.0 | 2.89 | 56.0 | -2.3 | 0.2 | 2.579 | 0.0", "24.5 | 3.21 | 73.4 | -3.1 | -0.1 | 2.592 | 0.0", "28.0 | 3.49 | 92.6 | -3.9 | -0.5 | 2.607 | 0.0", "31.5 | 3.71 | 113.3 | -4.7 | -1.0 | 2.629 | 0.0", "35.0 | 3.83 | 134.8 | -5.7 | -1.4 | 2.66 | 0.0", "38.5 | 3.89 | 156.8 | -6.7 | -1.9 | 2.697 | 0.0", "42.0 | 3.84 | 178.6 | -7.9 | -2.5 | 2.752 | 0.0"]}, "path_PBEsol_strain_percent_and_stress_GPa": "0.0 0.0; 1.4 0.28; 3.5 0.67; 7.0 1.23; 10.5 1.64; 14.0 1.98; 17.5 2.3; 21.0 2.59; 24.5 2.83; 28.0 3.01; 31.5 3.1; 35.0 3.09; 38.5 2.85", "path_RPBE_strain_percent_and_stress_GPa": "0.0 0.0; 1.4 0.29; 3.5 0.71; 7.0 1.32; 10.5 1.83; 14.0 2.25; 17.5 2.62; 21.0 2.94; 24.5 3.2; 28.0 3.42; 31.5 3.59; 35.0 3.67; 38.5 3.64", "at_the_highest_stress_r2SCAN": {"space_group": "Cm (8)", "stresses_xx_yy_zz_yz_xz_xy_GPa_tension_positive": [0.0, 0.0, 0.0, 0.0, 3.89, 0.0], "bonds_in_the_cell_with_their_lengths_unstrained_and_here_ang": ["1 In–P: 2.57 to 2.70", "1 In–P: 2.57 to 2.69", "4 In–P: 2.57 to 2.66", "2 In–P: 2.55 to 2.61", "2 In–P: 2.55 to 2.59", "2 In–P: 2.57 to 2.61", "3 In–P: 2.55 to 2.58", "2 more sets", "2 Ge–P: 2.47 to 2.46", "8 In–P: 2.55 to 2.52", "2 Ge–P: 2.47 to 2.41"], "structure": {"cell_ang": [[0.402, 4.292, 6.66], [0.402, -4.292, 6.66], [7.041, 0.0, 6.66]], "atoms_ang": ["P 0.937 0.000 2.318", "In 3.349 0.000 3.526", "P 4.667 0.000 5.873", "In 0.109 -2.198 3.349", "P 1.243 -2.291 5.754", "In 3.699 -2.199 6.768", "P 4.714 -2.204 9.147", "In 0.109 2.198 3.349", "P 1.243 2.291 5.754", "In 3.699 2.199 6.768", "P 4.714 2.204 9.147", "In 0.389 0.000 6.671", "P 1.493 0.000 9.000", "In 3.890 0.000 10.035", "P 5.039 0.000 12.378", "Ge -0.072 0.000 0.070"]}}, "gaps_there_on_HSE06's_mesh_eV": {"HSE06": 0.0, "r2SCAN": 0.0}, "run_times": ["r²SCAN relaxation of the crystal, in VASP, 2 runs (2 atoms): 41 to 186 s each on 16 vCPUs (AMD EPYC, Intel Xeon).", "r²SCAN relaxations of the crystal with its guest, in VASP (16 atoms): 1,061 s on 32 vCPUs (AMD EPYC).", "r²SCAN relaxation of the crystal, in VASP (16 atoms): 5,561 s on 32 vCPUs (AMD EPYC).", "r²SCAN relaxations along the path, in VASP, 9 runs (16 atoms): 1,143 to 5,573 s each on 32 vCPUs (AMD EPYC, Intel Xeon).", "r²SCAN relaxations along the path, in VASP, 7 runs (2 atoms): 278 to 1,731 s each on 16 vCPUs (AMD EPYC, Intel Xeon).", "r²SCAN phonons and stiffness of the unstrained crystal, in VASP (32 atoms): 2,566 s on 32 vCPUs (AMD EPYC).", "r²SCAN phonons and stiffness of the strained crystal, in VASP (32 atoms): 9,819 s on 32 vCPUs (Intel Xeon).", "r²SCAN single point at the peak, and a trial of moments, in VASP (16 atoms): 1,231 s on 32 vCPUs (AMD EPYC).", "HSE06 single point at the peak, in VASP (16 atoms): 2,816 s on 32 vCPUs (AMD EPYC).", "r²SCAN single point at the peak, in VASP (16 atoms): 56 s on 32 vCPUs (AMD EPYC).", "PBEsol relaxation of the crystal, in VASP (16 atoms): 238 s on 32 vCPUs (AMD EPYC).", "PBEsol relaxations along the path, in VASP, 6 runs (16 atoms): 702 to 2,466 s each on 32 vCPUs (AMD EPYC, Intel Xeon).", "PBEsol relaxation of the crystal, in VASP (2 atoms): 33 s on 16 vCPUs (AMD EPYC).", "PBEsol relaxations along the path, in VASP (2 atoms): 707 s on 16 vCPUs (AMD EPYC).", "RPBE relaxation of the crystal, in VASP (16 atoms): 306 s on 32 vCPUs (AMD EPYC).", "RPBE relaxations along the path, in VASP, 6 runs (16 atoms): 693 to 4,844 s each on 32 vCPUs (AMD EPYC, Intel Xeon).", "RPBE relaxation of the crystal, in VASP (2 atoms): 25 s on 16 vCPUs (Intel Xeon).", "RPBE relaxations along the path, in VASP (2 atoms): 771 s on 16 vCPUs (AMD EPYC)."]}